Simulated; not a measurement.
{"reaction": "WOF4 + Zn(C2H5)2 → WO(C2H5)F3 + Zn(C2H5)F", "what": "Exchange of ligands in the gas: F on W changes places with C2H5 on the Zn of Zn(C2H5)2.", "about": "One reaction of two uncharged molecules in the gas. The first is a precursor for atomic layer or chemical vapour deposition, a fragment of one or the product of its earlier exchanges, and the other a co-reactant, etchant, by-product or radical that it may meet. Such reactions run where doses overlap, and are only analogues of those on a surface. The reaction was listed by rule, so the same pair may react faster in another way, and its molecules may never have been made. Each is taken as a monomer, though some, such as BH3 and many of Al's, dimerise. Formulas show which atoms are joined, and no multiple bonds.", "method": {"program": "PySCF 2.15.1, in Gaussian basis sets with density fitting. Elements beyond Kr have scalar-relativistic core potentials, and lighter ones no relativity.", "search": "The learned potential OrbMol-v2 searched each molecule's shapes, conformers and spins. It sought the path from random guesses with the bonds half made, and by drawing the free molecules together, and followed each saddle down on both sides. Isomers of one complex are taken to interconvert freely.", "structures": "The lowest few forms of each molecule and the lowest path's saddles were relaxed in ωB97X-D3(BJ), in def2-TZVP with def2-SVP on C and H. So were that path's intermediates, and the reactants' complex and the deepest one where the potential binds them by over 34 kJ/mol, in one whole spin. That functional also gave the harmonic vibrations (by finite differences), the dipoles, the Mayer bond orders and the Hirshfeld charges, whose free atoms are spherical, spin-restricted Hartree–Fock ones.", "energies": "Single points on those structures in def2-TZVPD, with no counterpoise correction. ωB97M-V is the main method, and each molecule has the spin that is lowest in it. Open shells are unrestricted, and so is a singlet saddle, pair's complex or molecule with a partly filled d shell, where ωB97X-D3(BJ) finds that lower. Those states were tested for stability only in that functional, from which the others start. The d⁰ molecules of Cr, Ru and Os were tested too, unless a doubt says otherwise, but are taken as open shells only where all four functionals prefer that by 8 kJ/mol or more, since exact exchange favours it. Other singlet molecules are restricted and untested. r²SCAN has no exact exchange, and usually puts barriers too low. Spin–orbit coupling is left out, but for the levels of free O, OH and halogen atoms, which are from separate first-order PBE0 runs in our DFT code.", "CCSD(T)": "On restricted Hartree–Fock orbitals with a frozen core, in def2-TZVPP, plus MP2's change on going to def2-QZVPP. It isn't extrapolated to a complete basis. Transition metals' outer s and p shells, and the d shells of Ga to Br and In to I, are correlated in these valence bases with no counterpoise correction, which overbinds their saddles and complexes (by up to 26 kJ/mol, or 39%, in a few tests in MP2).", "thermal_terms": "Ideal gases at 1 bar, of rigid rotors with unscaled harmonic vibrations, each in one conformer. The entropy of modes under about 100 cm⁻¹ is damped by Grimme's formula. All the methods share these terms.", "rates": "Transition-state theory from the free reactants over each saddle, with Eckart's tunnelling. That is in series with their meeting, as hard spheres 5 Å across, and with the products' parting, by detailed balance with such a meeting (or for a single product, with its falling apart at kT/h). They're forward rates, in the limit of high pressure, with any complex in a steady state. An error of 10 kJ/mol changes one eightfold at 300 °C. The shared entropies' error can be tenfold too, and isn't in the spread."}, "known_errors": ["Against measurements on small molecules, ωB97M-V missed three of our five marks. Its reaction enthalpies are off by 7 kJ/mol on average (8%) in 27 cases with no transition metal, which passed, and by 20 (24%) in 14 with one, which missed. Its 16 rates of abstraction are off threefold on average, which passed. Its 12 other rates are off twentyfold, and their changes between like cases by 106%, which missed. The worst are its only two of transition metals: Ti(NMe2)4 with NH3 is ten million times too slow, for no known reason, and Fe(CO)4 with H2, which changes spin, 20,000 times too fast. Its 20 activation energies are off by 7 kJ/mol (42%), which missed. In that order CCSD(T), which lacks that Ti case, is off by 6%, 16%, elevenfold, eightfold and 21%. Four more cases have no calculated rate. Nearly all the rates are of silanes and germanes, and none is of Mo, W, Ru, Rh or Ir, nor of an exchange between centres, a silylation, an addition to an oxo or a transfer of O.", "In 47 random cases with a rate, most of them small, a separate search from other random starts gave one over ten times higher in 1 (2%), by 300,000 times, and over ten times lower in 2.", "DFT refines only the potential's lowest saddle for a stage, unless that fails. "], "molecules": {"WOF4": {"spin": "singlet", "reacting_bonds": ["W–F 1.85 Å, order 1.02"], "charges_e": ["W +1.01"], "dipole_D": 0.39, "symmetry_number": 4}, "Zn(C2H5)2": {"spin": "singlet", "reacting_bonds": ["Zn–C 1.96 Å, order 0.97"], "charges_e": ["Zn +0.48"], "dipole_D": 0.13, "symmetry_number": 2}, "WO(C2H5)F3": {"spin": "singlet", "reacting_bonds": ["W–C 2.11 Å, order 1.00"], "charges_e": ["W +0.90"], "dipole_D": 2.52, "symmetry_number": 1}, "Zn(C2H5)F": {"spin": "singlet", "reacting_bonds": ["Zn–F 1.76 Å, order 0.79"], "charges_e": ["Zn +0.56"], "dipole_D": 2.9, "symmetry_number": 1}}, "reaction_enthalpy_at_298_K_kJ_mol": {"ωB97M-V": 8.6, "PW6B95-D3(BJ)": 6.6, "PBE0-D3(BJ)": 8.6, "r²SCAN-D4": 15.6, "CCSD(T)": 13.0, "range": "9.0 kJ/mol, 86% of their mean size", "signs": "agree"}, "of_which_zero_point_kJ_mol": 1.5, "reaction_entropy_at_298_K_J_mol_K": 3.6, "ωB97M-V_reaction_free_energy_at_1_bar_kJ_mol": {"100 °C": 7.0, "200 °C": 6.3, "300 °C": 5.6, "400 °C": 4.8}, "paths": [{"whole_spin": "singlet", "tries": 456, "path": "The lowest found. A lower one may exist.", "stages": [{"saddle_between": "the reactants' complex and the products' complex, by descents in DFT", "imaginary_mode_cm-1": "59i", "enthalpy_over_the_free_reactants_at_298_K_kJ_mol": {"ωB97M-V": 2.3, "PW6B95-D3(BJ)": -2.6, "PBE0-D3(BJ)": 11.3, "r²SCAN-D4": 3.0, "range": "13.9 kJ/mol, of values near zero", "signs": "differ"}, "of_which_zero_point_kJ_mol": 3.8, "entropy_at_298_K_J_mol_K": -189.4, "parting": ["W–F 2.09 Å, order 0.45", "Zn–C 2.52 Å, order 0.14"], "forming": ["W–C 2.25 Å, order 0.85", "Zn–F 1.93 Å, order 0.40"], "other_bonds_between_the_two": ["F–Zn 2.22 Å, order 0.18"], "charge_on_the_first_reactants_atoms_e": -0.24, "structure_Å": "W 0.00 0.00 0.00; F 1.83 -0.18 -0.20; F -1.82 0.65 -0.19; F -0.32 -0.86 -1.60; F -0.28 1.19 1.70; O -0.13 -1.17 1.21; Zn -1.39 2.54 0.88; C 0.56 2.08 -0.66; H -0.27 2.77 -0.95; H 0.92 1.75 -1.65; C 1.66 2.85 0.08; H 2.02 3.72 -0.50; H 1.31 3.23 1.05; H 2.52 2.20 0.28; C -2.39 4.21 0.84; H -2.19 4.76 1.78; H -3.46 3.96 0.84; C -2.04 5.08 -0.38; H -0.98 5.35 -0.40; H -2.62 6.02 -0.38; H -2.26 4.56 -1.33"}], "lowest_complexes_found": [{"what": "the products' complex", "enthalpy_over_the_free_reactants_at_298_K_kJ_mol": {"ωB97M-V": -95.8, "PW6B95-D3(BJ)": -92.7, "PBE0-D3(BJ)": -82.4, "r²SCAN-D4": -83.3, "range": "13.4 kJ/mol, 15% of their mean size", "signs": "agree"}, "entropy_at_298_K_J_mol_K": -165.1, "parting": ["W–F 2.20 Å, order 0.26", "Zn–C 4.62 Å, order 0.00"], "forming": ["W–C 2.11 Å, order 1.06", "Zn–F 1.90 Å, order 0.45"], "other_bonds_between_the_two": ["F–Zn 2.07 Å, order 0.28"], "charge_on_the_first_reactants_atoms_e": -0.33}, {"what": "the reactants' complex", "enthalpy_over_the_free_reactants_at_298_K_kJ_mol": {"ωB97M-V": -30.0, "PW6B95-D3(BJ)": -31.8, "PBE0-D3(BJ)": -23.7, "r²SCAN-D4": -30.2, "range": "8.1 kJ/mol, 28% of their mean size", "signs": "agree"}, "entropy_at_298_K_J_mol_K": -170.9, "parting": ["W–F 1.89 Å, order 0.88", "Zn–C 2.00 Å, order 0.78"], "forming": ["W–C 2.75 Å, order 0.23", "Zn–F 2.44 Å, order 0.07"], "charge_on_the_first_reactants_atoms_e": -0.08}]}], "rates": {"°C": [100, 200, 300, 400], "log10_rate_constant_cm3_per_molecule_and_s": {"ωB97M-V": [-16.7, -16.5, -16.3, -16.2], "PW6B95-D3(BJ)": [-16.0, -16.0, -15.9, -15.8], "PBE0-D3(BJ)": [-18.0, -17.5, -17.1, -16.9], "r²SCAN-D4": [-16.8, -16.6, -16.4, -16.2], "range": [2.0, 1.5, 1.2, 1.1]}, "ωB97M-V_log10_chance_per_collision": [-7.1, -6.9, -6.8, -6.7], "ωB97M-V_limited_at_300_°C_by": "a saddle", "ωB97M-V_tunnelling_factor_at_the_highest_saddle": [1.0, 1.0, 1.0, 1.0]}, "doubts": ["Some of these results are doubtful; see the notes after them."], "notes_on_the_results": {"doubts": ["Its highest saddle lies below the free reactants in electronic energy, where transition-state theory overstates the rate. No barrier was sought on the way into the complex before it."]}, "run_times": ["search over shapes, conformers and spins, with the learned potential OrbMol-v2, 4 runs (6 to 15 atoms): 17 to 30 s each on 4 vCPUs (AMD EPYC).", "ωB97X-D3(BJ) relaxations and vibrations, and single points in four functionals, in PySCF, 3 runs (6 to 15 atoms): 185 to 782 s each on 8 vCPUs (AMD EPYC).", "ωB97X-D3(BJ) relaxations and vibrations, and single points in four functionals, in PySCF (9 atoms): 162 s on 4 vCPUs (AMD EPYC).", "search for a reaction's path, with the learned potential OrbMol-v2, 2 runs (21 atoms): 949 to 1,913 s each on 16 vCPUs (AMD EPYC, Intel Xeon).", "ωB97X-D3(BJ) saddle search and vibrations, and single points in four functionals, in PySCF (21 atoms): 7,016 s on 16 vCPUs (Intel Xeon).", "ωB97X-D3(BJ) relaxation of a complex, its vibrations, and single points in four functionals, in PySCF, 2 runs (21 atoms): 2,799 to 2,876 s each on 16 vCPUs (AMD EPYC).", "CCSD(T) in a triple-zeta basis, and MP2 in that and a quadruple-zeta one, in PySCF, 2 runs (6 to 9 atoms): 430 to 486 s each on 8 vCPUs (AMD EPYC).", "CCSD(T) in a triple-zeta basis, and MP2 in that and a quadruple-zeta one, in PySCF, 2 runs (12 to 15 atoms): 1,568 to 1,882 s each on 16 vCPUs (AMD EPYC)."]}